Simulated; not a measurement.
{"series": "Adsorption of BCl3 on the Cl-ended (100) faces of Si and Ge", "what_changes": "the share of Ge", "about": "These values are gathered from the members' own records, and the series may have further members that aren't given here. A pair of members is compared in the methods that have both. The methods disagree on it if two put it in opposite orders, each by more than any stated margin, and it's otherwise too close to tell if one is within that margin. Signs are counted likewise. A percentage is null where the mean size is within the margin. Agreement between methods doesn't show that they're right.", "quantities": [{"quantity": "adsorption energy, in eV", "methods_and_checks": ["Plane-wave PAW DFT, with one adsorbate in a periodic slab's cell. A learned potential proposed the poses, r²SCAN+rVV10 relaxed the best, and the other functionals took its lowest structure, which they relaxed again on metals and left as it was elsewhere, so another form may be lower in them. Each value is for the lowest structure found in which the adsorbate stays whole, counted from the clean slab and the free adsorbate, and is negative for binding. A member that reacted in every start, or in effect in its lowest structure, is missing. Reactions weren't searched for and no barrier was calculated, so a member with no remark on a lower product may be only metastable too. Members can also differ in their cell, as each one's coverage shows, and unlike surfaces in their slab's thickness and in how fully they're ended."], "members": [{"member": "Si(100)-(2×1), with one Cl on each dimer atom", "note": "0.8 per nm²; no bond to the surface; its class is unchecked against measurements", "r²SCAN+rVV10": -0.25, "rev-vdW-DF2": -0.23, "RPBE-D3": -0.22, "HSE06-D3": -0.3, "ωB97M-V": -0.29}, {"member": "Si₀.₅Ge₀.₅(100)-(2×1), with one Cl on each dimer atom", "note": "0.8 per nm²; no bond to the surface; its class is unchecked against measurements", "r²SCAN+rVV10": -0.26, "rev-vdW-DF2": -0.23, "RPBE-D3": -0.22, "HSE06-D3": -0.31, "ωB97M-V": -0.29}, {"member": "Ge(100)-(2×1), with one Cl on each dimer atom", "note": "0.8 per nm²; no bond to the surface; its class is unchecked against measurements", "r²SCAN+rVV10": -0.25, "rev-vdW-DF2": -0.22, "RPBE-D3": -0.21, "HSE06-D3": -0.29, "ωB97M-V": -0.28}], "agreement": {"margin": 0.05, "all methods": {"on_each_member's_sign": {"agree": 3, "disagree": 0}, "on_each_pair's_order": {"agree": 0, "disagree": 0, "too_close_to_tell": 3}}, "rev-vdW-DF2 against r²SCAN+rVV10": {"on_each_member's_sign": {"agree": 3, "disagree": 0}, "on_each_pair's_order": {"agree": 0, "disagree": 0, "too_close_to_tell": 3}, "mean_difference": 0.0267, "mean_absolute_difference_as_percent_of_the_mean_size": 10.5, "mean_absolute_difference_in_changes_between_members_as_percent_of_their_mean_size": null}, "RPBE-D3 against r²SCAN+rVV10": {"on_each_member's_sign": {"agree": 3, "disagree": 0}, "on_each_pair's_order": {"agree": 0, "disagree": 0, "too_close_to_tell": 3}, "mean_difference": 0.0367, "mean_absolute_difference_as_percent_of_the_mean_size": 14.5, "mean_absolute_difference_in_changes_between_members_as_percent_of_their_mean_size": null}, "HSE06-D3 against r²SCAN+rVV10": {"on_each_member's_sign": {"agree": 3, "disagree": 0}, "on_each_pair's_order": {"agree": 0, "disagree": 0, "too_close_to_tell": 3}, "mean_difference": -0.0467, "mean_absolute_difference_as_percent_of_the_mean_size": 18.4, "mean_absolute_difference_in_changes_between_members_as_percent_of_their_mean_size": null}, "ωB97M-V against r²SCAN+rVV10": {"on_each_member's_sign": {"agree": 3, "disagree": 0}, "on_each_pair's_order": {"agree": 0, "disagree": 0, "too_close_to_tell": 3}, "mean_difference": -0.0333, "mean_absolute_difference_as_percent_of_the_mean_size": 13.2, "mean_absolute_difference_in_changes_between_members_as_percent_of_their_mean_size": null}}}]}